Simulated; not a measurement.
{"series": "Adsorption of HI on bare oxides", "what_changes": "the oxide", "about": "These values are gathered from the members' own records, and the series may have further members that aren't given here. A pair of members is compared in the methods that have both. The methods disagree on it if two put it in opposite orders, each by more than any stated margin, and it's otherwise too close to tell if one is within that margin. Signs are counted likewise. A percentage is null where the mean size is within the margin. Agreement between methods doesn't show that they're right.", "quantities": [{"quantity": "adsorption energy, in eV", "methods_and_checks": ["Plane-wave PAW DFT, with one adsorbate in a periodic slab's cell. A learned potential proposed the poses, r²SCAN+rVV10 relaxed the best, and the other functionals took its lowest structure, which they relaxed again on metals and left as it was elsewhere, so another form may be lower in them. Each value is for the lowest structure found in which the adsorbate stays whole, counted from the clean slab and the free adsorbate, and is negative for binding. A member that reacted in every start, or in effect in its lowest structure, is missing. Reactions weren't searched for and no barrier was calculated, so a member with no remark on a lower product may be only metastable too. Members can also differ in their cell, as each one's coverage shows, and unlike surfaces in their slab's thickness and in how fully they're ended."], "members": [{"member": "bare anatase TiO₂(101)", "note": "0.9 per nm²; I bonded to the surface's Ti at 3.25 Å; the search also met a lower product of a reaction, at -1.09 eV in r²SCAN+rVV10; its class is unchecked against measurements", "r²SCAN+rVV10": -0.45, "rev-vdW-DF2": -0.37, "RPBE-D3": -0.35, "HSE06-D3": -0.56, "ωB97M-V": -0.46}, {"member": "bare monoclinic ZrO₂(-111)", "note": "0.8 per nm²; I bonded to the surface's Zr at 3.37 Å; the search also met a lower product of a reaction, at -2.22 eV in r²SCAN+rVV10; its class is unchecked against measurements", "r²SCAN+rVV10": -0.53, "rev-vdW-DF2": -0.45, "RPBE-D3": -0.4, "HSE06-D3": -0.63, "ωB97M-V": -0.56}, {"member": "bare monoclinic HfO₂(-111)", "note": "0.8 per nm²; I bonded to the surface's Hf at 3.31 Å; the search also met a lower product of a reaction, at -2.27 eV in r²SCAN+rVV10; its class is unchecked against measurements", "r²SCAN+rVV10": -0.56, "rev-vdW-DF2": -0.47, "RPBE-D3": -0.42, "HSE06-D3": -0.65, "ωB97M-V": -0.58}], "agreement": {"margin": 0.05, "all methods": {"on_each_member's_sign": {"agree": 3, "disagree": 0}, "on_each_pair's_order": {"agree": 1, "disagree": 0, "too_close_to_tell": 2}}, "rev-vdW-DF2 against r²SCAN+rVV10": {"on_each_member's_sign": {"agree": 3, "disagree": 0}, "on_each_pair's_order": {"agree": 2, "disagree": 0, "too_close_to_tell": 1}, "mean_difference": 0.0833, "mean_absolute_difference_as_percent_of_the_mean_size": 16.2, "mean_absolute_difference_in_changes_between_members_as_percent_of_their_mean_size": 9.1}, "RPBE-D3 against r²SCAN+rVV10": {"on_each_member's_sign": {"agree": 3, "disagree": 0}, "on_each_pair's_order": {"agree": 1, "disagree": 0, "too_close_to_tell": 2}, "mean_difference": 0.123, "mean_absolute_difference_as_percent_of_the_mean_size": 24.0, "mean_absolute_difference_in_changes_between_members_as_percent_of_their_mean_size": 36.4}, "HSE06-D3 against r²SCAN+rVV10": {"on_each_member's_sign": {"agree": 3, "disagree": 0}, "on_each_pair's_order": {"agree": 2, "disagree": 0, "too_close_to_tell": 1}, "mean_difference": -0.1, "mean_absolute_difference_as_percent_of_the_mean_size": 19.5, "mean_absolute_difference_in_changes_between_members_as_percent_of_their_mean_size": 18.2}, "ωB97M-V against r²SCAN+rVV10": {"on_each_member's_sign": {"agree": 3, "disagree": 0}, "on_each_pair's_order": {"agree": 2, "disagree": 0, "too_close_to_tell": 1}, "mean_difference": -0.02, "mean_absolute_difference_as_percent_of_the_mean_size": 3.9, "mean_absolute_difference_in_changes_between_members_as_percent_of_their_mean_size": 18.2}}}]}